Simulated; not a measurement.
{"subject": "Diffusion of the Rh vacancy along the coincidence interface of RhAl(110) with O-terminated α-quartz SiO2(0001)", "series": ["Vacancies, alone or with a guest, diffusing along the coincidence interface of RhAl(110) with O-terminated α-quartz SiO2(0001), in which the moving element changes", "Diffusion of the Rh vacancy along interfaces of RhAl (CsCl type), in which the liner or cap changes"], "method": "Plane-wave PAW r²SCAN, at a cutoff of 540 eV, with no spin–orbit coupling, zero-point energy, tunnelling or entropy. The periodic cell has 224 sites and one defect, 8.4 Å from its images. Its size is fixed, as are the atoms at its second interface, 12.4 Å away through the RhAl and 11.0 Å on the other side. The perfect crystal's cell has 128 sites, and meshes that are about as dense. The perfect crystal's lowest form was also relaxed in r²SCAN in a cell of 432 sites. That changes its lowest energy by -0.10 eV in r²SCAN, and the segregation energies count from there. PBEsol and RPBE take r²SCAN's change. The perfect crystal's barriers are still the smaller cell's. A learned potential proposed the defect's forms and the hops between them, some of several atoms at once, from 4.5 Å into the RhAl, where heights are negative, to 1.0 Å beyond the interface. An optimiser of ours then relaxed on r²SCAN's forces the forms that might be lowest, and the forms and saddles of the lowest routes, aiming at 0.03 eV/Å, on 3 k-points and with a Gaussian smearing of 0.25 eV. Those runs had no spin. For some lesser hop it found only a path that stays under the route's top, and no saddle. Hops in which atoms pass from site to site in a ring round the cell, or that take an antisite about half its width from the rest of the defect, were left out. Each relaxed hop was traced from end to end, in steps that move no atom by more than about 1 Å, so a short one may have no points but its ends and its top. No frequencies were calculated. Each energy is a single point on 21 k-points, with a search for lower electronic states, extrapolated from a smearing of 0.15 eV. There the program solves a few k-points and interpolates to the rest, and the search's trials take a coarser mesh. The other methods are such single points on r²SCAN's deciding structures, on 21 k-points, scaled to their own volume of RhAl: PBEsol (510 eV, lengths × 0.9977) and RPBE (510 eV, lengths × 1.0142). Lengths, charges and moments are r²SCAN's. A route is a chain of hops that carries the defect on without end, at least partly along the named direction, and its migration barrier is its highest point over that defect's lowest form. Either element could hop into the vacancy, making antisites near it (up to three in the search's starts), so the defect is any such group that lacks one Rh atom, and it travels whole. Routes that need a second vacancy are left out. The clean interface has the crystal's composition, and a strongly bound defect may mean that a real one doesn't. Each migration barrier counts from the lowest state in its own cell, so where the interface binds the mover it can have a higher one than the crystal and still carry more.", "known_errors": "In random cases without a gap, a second search, twice as hard and on another potential, changed the easiest direction's value by 0.03 eV on average (2% of the mean value), and by over 0.1 eV in 4 of 32, and the other direction's by 0.02 eV on average (1% of the mean value), and by over 0.1 eV in 3 of 32. In tests, mostly of metals' grain boundaries, a new search in a cell of about twice the area changed the easiest direction's value by 0.15 eV on average (8% of the mean value), and by over 0.1 eV in 7 of 12, and the other direction's by 0.13 eV on average (6% of the mean value), and by over 0.1 eV in 3 of 11. One ordered boundary or interface at 0 K isn't a real one, which is more disordered and has many routes. ", "lab_check": "This sort missed its lab check, of activation energies along wires' interfaces. Differences between liners or caps were off by 0.39 eV, or 128% of their measured size. Real liners and caps are often amorphous, and ours are crystals.", "clean_interface": {"method": "r²SCAN", "surface_cells_of_wire_and_partner": [10, 6], "angle_between_their_shortest_lattice_vectors_deg": 0.0, "wire_strain_percent": 0, "partner_principal_strains_percent": [0.9, -1.1], "wire_thickness_A": 12.4, "partner_thickness_A": 11.0, "wire_atoms_in_a_full_layer": 20, "wire_atoms_added_at_the_interface": 2, "wires_outer_layers": [{"atoms": 2, "spacing_from_the_partners_first_layer_A": 0.04}, {"atoms": 20, "spacing_from_the_partners_first_layer_A": 2.06}], "pairs_across_the_interface": {"Al-O": {"shortest_A": 1.72, "within_2.24_A": {"pairs_per_nm2": 12.8, "mean_A": 1.83}}, "Al-Si": {"shortest_A": 2.69, "within_2.78_A": {"pairs_per_nm2": 0.8, "mean_A": 2.69}}, "Rh-O": {"shortest_A": 2.26, "within_2.5_A": {"pairs_per_nm2": 2.4, "mean_A": 2.31}}, "Rh-Si": {"shortest_A": 3.27}}, "work_of_parting_one_layer_within_the_wire_J_m2": 3.95, "partner": "Every layer of it has distorted, by 0.22 to 1.19 Å.", "found_by": "learned potentials' searches over translations and the number of the wire's formula units, with the lowest forms relaxed in r²SCAN. The orientation and termination were chosen, and the interface was kept sharp.", "antisites": "The clean interface already has Rh on a site of the crystal's Al (1.0 Å from the plane). Sites here are named by their atoms in the clean cell. So a guest or vacancy in such an atom's place is really on the other sublattice, and its binding includes that antisite's removal, while the other element in its place restores the crystal's order."}, "doubts": ["Some of these results are doubtful; see the notes after them."], "in_the_perfect_crystal": [{"defect": "the Rh vacancy", "searched": {"PET-MAD": {"starts": 131, "forms": 62, "paths": 31}, "r²SCAN": {"forms": 7, "paths": 1}}, "forms": [{"form": "A", "emptiest_Rh_site_before_it_was_emptied": {"neighbours_A": {"Al": [2.58, 2.58, 2.58, 2.58, 2.58, 2.58, 2.58, 2.58], "Rh": [2.98, 2.98, 2.98, 2.98, 2.98, 2.98]}, "next_atom_beyond_those_A": 4.21, "Voronoi_volume_A3": 13.2}, "nearest_atom_to_that_site_now_A": 2.47, "over_the_lowest_form_eV": {"r²SCAN": 0.0}}, {"form": "B", "antisites": ["Al on Rh, 4.9 Å from the empty site"], "element_of_the_empty_site": "Al", "emptiest_Al_site_before_it_was_emptied": {"neighbours_A": {"Rh": [2.58, 2.58, 2.58, 2.58, 2.58, 2.58, 2.58, 2.58], "Al": [2.98, 2.98, 2.98, 2.98, 2.98, 2.98]}, "next_atom_beyond_those_A": 4.21, "Voronoi_volume_A3": 13.2}, "nearest_atom_to_that_site_now_A": 2.58, "over_the_lowest_form_eV": {"r²SCAN": 2.99}}, {"form": "C", "antisites": ["Al on Rh, 3.0 Å from the empty site", "Rh on Al, 2.6 Å from the empty site"], "element_of_the_empty_site": "Rh", "emptiest_Rh_site_before_it_was_emptied": {"neighbours_A": {"Al": [2.58, 2.58, 2.58, 2.58, 2.58, 2.58, 2.58, 2.58], "Rh": [2.98, 2.98, 2.98, 2.98, 2.98, 2.98]}, "next_atom_beyond_those_A": 4.21, "Voronoi_volume_A3": 13.2}, "nearest_atom_to_that_site_now_A": 2.12, "over_the_lowest_form_eV": {"r²SCAN": 3.67}}, {"form": "D", "antisites": ["Al on Rh, 4.2 Å from the empty site", "Rh on Al, 2.6 Å from the empty site"], "element_of_the_empty_site": "Rh", "emptiest_Rh_site_before_it_was_emptied": {"neighbours_A": {"Al": [2.58, 2.58, 2.58, 2.58, 2.58, 2.58, 2.58, 2.58], "Rh": [2.98, 2.98, 2.98, 2.98, 2.98, 2.98]}, "next_atom_beyond_those_A": 4.21, "Voronoi_volume_A3": 13.2}, "nearest_atom_to_that_site_now_A": 2.31, "over_the_lowest_form_eV": {"r²SCAN": 4.35}}, {"form": "E", "antisites": ["Al on Rh, 4.2 Å from the empty site", "Rh on Al, 4.9 Å from the empty site"], "element_of_the_empty_site": "Rh", "emptiest_Rh_site_before_it_was_emptied": {"neighbours_A": {"Al": [2.58, 2.58, 2.58, 2.58, 2.58, 2.58, 2.58, 2.58], "Rh": [2.98, 2.98, 2.98, 2.98, 2.98, 2.98]}, "next_atom_beyond_those_A": 4.21, "Voronoi_volume_A3": 13.2}, "nearest_atom_to_that_site_now_A": 2.37, "over_the_lowest_form_eV": {"r²SCAN": 4.45}}, {"form": "F", "antisites": ["Al on Rh, 5.2 Å from the empty site", "Rh on Al, 4.9 Å from the empty site"], "element_of_the_empty_site": "Rh", "emptiest_Rh_site_before_it_was_emptied": {"neighbours_A": {"Al": [2.58, 2.58, 2.58, 2.58, 2.58, 2.58, 2.58, 2.58], "Rh": [2.98, 2.98, 2.98, 2.98, 2.98, 2.98]}, "next_atom_beyond_those_A": 4.21, "Voronoi_volume_A3": 13.2}, "nearest_atom_to_that_site_now_A": 2.44, "over_the_lowest_form_eV": {"r²SCAN": 4.61}}, {"form": "G", "antisites": ["Al on Rh, 4.2 Å from the empty site", "Rh on Al, 2.6 Å from the empty site"], "element_of_the_empty_site": "Rh", "emptiest_Rh_site_before_it_was_emptied": {"neighbours_A": {"Al": [2.58, 2.58, 2.58, 2.58, 2.58, 2.58, 2.58, 2.58], "Rh": [2.98, 2.98, 2.98, 2.98, 2.98, 2.98]}, "next_atom_beyond_those_A": 4.21, "Voronoi_volume_A3": 13.2}, "nearest_atom_to_that_site_now_A": 2.21, "over_the_lowest_form_eV": {"r²SCAN": 4.9}}], "main_hops": [{"hop": 1, "between_forms": ["A", "A"], "atoms_that_move_A": [["Rh", 3.04]], "Rh_at_the_top": {"neighbours_A": {"Al": [2.32, 2.32, 2.32, 2.32]}, "next_atom_beyond_those_A": 3.32, "Voronoi_volume_A3": 16.8, "Bader_charge_e": -1.71}, "top_over_its_two_ends_eV": {"r²SCAN": [3.64, 3.64]}, "top_over_the_lowest_form_eV": {"r²SCAN": 3.64}}], "lowest_route_in_any_direction": {"hops_in_a_repeat": 1, "repeat_A": 2.98, "highest_hop": 1, "migration_barrier_eV": {"r²SCAN": 3.64, "PBEsol": 3.57, "RPBE": 3.2}}}], "at_the_interface": [{"defect": "the Rh vacancy", "searched": {"PET-MAD": {"starts": 807, "forms": 274, "paths": 279}, "r²SCAN": {"forms": 19, "paths": 11, "further_tops_looked_at": 7}}, "forms": [{"form": "A", "emptiest_Rh_site_before_it_was_emptied": {"height_A": -1.03, "neighbours_A": {"Rh": [2.62, 2.63, 2.63, 2.69, 2.71, 2.75], "Al": [2.74, 2.94, 2.94, 3.07, 3.11], "O": [3.12, 3.32, 3.36]}, "next_atom_beyond_those_A": 3.77, "Voronoi_volume_A3": 17.1}, "nearest_atom_to_that_site_now_A": 2.57, "over_the_lowest_form_eV": {"r²SCAN": 0.0}}, {"form": "B", "antisites": ["Al on Rh, 3.1 Å from the empty site"], "element_of_the_empty_site": "Al", "emptiest_Al_site_before_it_was_emptied": {"height_A": -3.33, "neighbours_A": {"Rh": [2.42, 2.49, 2.55, 2.56, 2.58, 2.58, 2.61, 2.61]}, "next_atom_beyond_those_A": 2.91, "Voronoi_volume_A3": 12.9}, "nearest_atom_to_that_site_now_A": 2.36, "over_the_lowest_form_eV": {"r²SCAN": 0.29}}, {"form": "C", "antisites": ["Al on Rh, 4.2 Å from the empty site"], "element_of_the_empty_site": "Al", "emptiest_Al_site_before_it_was_emptied": {"height_A": -3.28, "neighbours_A": {"Rh": [2.43, 2.47, 2.56, 2.58, 2.58, 2.59, 2.6, 2.61]}, "next_atom_beyond_those_A": 2.95, "Voronoi_volume_A3": 13.0}, "nearest_atom_to_that_site_now_A": 2.05, "over_the_lowest_form_eV": {"r²SCAN": 0.34}}, {"form": "D", "emptiest_Rh_site_before_it_was_emptied": {"height_A": -1.03, "neighbours_A": {"Rh": [2.62, 2.63, 2.63, 2.69, 2.71, 2.75], "Al": [2.74, 2.94, 2.94, 3.07, 3.11], "O": [3.12, 3.32, 3.36]}, "next_atom_beyond_those_A": 3.77, "Voronoi_volume_A3": 17.1}, "nearest_atom_to_that_site_now_A": 2.56, "host_atoms_well_off_their_sites": 1, "over_the_lowest_form_eV": {"r²SCAN": 0.35}}, {"form": "E", "antisites": ["Al on Rh, 3.1 Å from the empty site"], "element_of_the_empty_site": "Al", "emptiest_Al_site_before_it_was_emptied": {"height_A": -3.28, "neighbours_A": {"Rh": [2.45, 2.51, 2.54, 2.55, 2.56, 2.57, 2.62, 2.62]}, "next_atom_beyond_those_A": 2.92, "Voronoi_volume_A3": 13.0}, "nearest_atom_to_that_site_now_A": 2.25, "over_the_lowest_form_eV": {"r²SCAN": 0.37}}, {"form": "F", "antisites": ["Al on Rh, 4.3 Å from the empty site"], "element_of_the_empty_site": "Al", "emptiest_Al_site_before_it_was_emptied": {"height_A": -3.27, "neighbours_A": {"Rh": [2.48, 2.52, 2.53, 2.55, 2.55, 2.59, 2.6, 2.62], "Al": [2.9, 2.95, 2.96, 3.07, 3.08, 3.19]}, "next_atom_beyond_those_A": 4.13, "Voronoi_volume_A3": 13.1}, "nearest_atom_to_that_site_now_A": 2.38, "over_the_lowest_form_eV": {"r²SCAN": 0.38}}, {"form": "G", "antisites": ["Al on Rh, 4.3 Å from the empty site"], "element_of_the_empty_site": "Al", "emptiest_Al_site_before_it_was_emptied": {"height_A": -3.28, "neighbours_A": {"Rh": [2.45, 2.47, 2.57, 2.57, 2.58, 2.58, 2.58, 2.58], "Al": [2.93, 2.94, 2.97, 2.99, 3.12, 3.13]}, "next_atom_beyond_those_A": 3.95, "Voronoi_volume_A3": 12.9}, "nearest_atom_to_that_site_now_A": 2.32, "over_the_lowest_form_eV": {"r²SCAN": 0.47}}, {"form": "H", "emptiest_Rh_site_before_it_was_emptied": {"height_A": -1.31, "neighbours_A": {"Al": [2.42, 2.46, 2.59, 2.63, 2.64, 2.67], "O": [2.83, 3.14], "Rh": [2.84, 2.91, 2.96, 2.97]}, "next_atom_beyond_those_A": 3.53, "Voronoi_volume_A3": 15.6}, "nearest_atom_to_that_site_now_A": 2.29, "over_the_lowest_form_eV": {"r²SCAN": 0.53}}, {"form": "I", "emptiest_Rh_site_before_it_was_emptied": {"height_A": -1.36, "neighbours_A": {"Al": [2.42, 2.47, 2.51, 2.61, 2.64], "Rh": [2.63, 2.83, 2.89, 2.92, 3.0], "O": [3.02, 3.16]}, "next_atom_beyond_those_A": 3.6, "Voronoi_volume_A3": 15.7}, "nearest_atom_to_that_site_now_A": 2.26, "over_the_lowest_form_eV": {"r²SCAN": 0.68}}, {"form": "J", "emptiest_Rh_site_before_it_was_emptied": {"height_A": -1.3, "neighbours_A": {"O": [2.34], "Al": [2.44, 2.45, 2.5, 2.53, 2.66, 2.73], "Rh": [2.82, 2.91, 2.96]}, "next_atom_beyond_those_A": 3.09, "Voronoi_volume_A3": 14.1}, "nearest_atom_to_that_site_now_A": 2.35, "over_the_lowest_form_eV": {"r²SCAN": 0.74}}, {"form": "K", "emptiest_Rh_site_before_it_was_emptied": {"height_A": -1.29, "neighbours_A": {"Al": [2.47, 2.49, 2.55, 2.67, 2.7, 2.74, 2.83], "O": [2.6], "Rh": [2.83, 2.93, 2.95, 2.97]}, "next_atom_beyond_those_A": 3.11, "Voronoi_volume_A3": 14.2}, "nearest_atom_to_that_site_now_A": 2.38, "host_atoms_well_off_their_sites": 1, "over_the_lowest_form_eV": {"r²SCAN": 0.92}}, {"form": "L", "emptiest_Rh_site_before_it_was_emptied": {"height_A": -1.21, "neighbours_A": {"Al": [2.51, 2.52, 2.52, 2.56, 2.63, 2.84], "O": [2.63], "Rh": [2.71, 2.85, 2.93, 2.97, 3.04]}, "next_atom_beyond_those_A": 3.27, "Voronoi_volume_A3": 14.3}, "nearest_atom_to_that_site_now_A": 2.41, "over_the_lowest_form_eV": {"r²SCAN": 1.15}}, {"form": "M", "emptiest_Rh_site_before_it_was_emptied": {"height_A": -3.28, "neighbours_A": {"Al": [2.52, 2.54, 2.55, 2.56, 2.57, 2.61, 2.77, 2.85], "Rh": [2.83, 2.85, 2.97, 2.98, 2.99, 2.99]}, "next_atom_beyond_those_A": 4.05, "Voronoi_volume_A3": 13.5}, "nearest_atom_to_that_site_now_A": 2.46, "over_the_lowest_form_eV": {"r²SCAN": 1.81}}, {"form": "N", "emptiest_Rh_site_before_it_was_emptied": {"height_A": -3.25, "neighbours_A": {"Al": [2.54, 2.55, 2.55, 2.56, 2.58, 2.6, 2.79, 2.84], "Rh": [2.83, 2.96, 2.97, 2.98, 2.98, 3.0]}, "next_atom_beyond_those_A": 4.11, "Voronoi_volume_A3": 13.6}, "nearest_atom_to_that_site_now_A": 2.46, "over_the_lowest_form_eV": {"r²SCAN": 1.92}}, {"form": "O", "emptiest_Rh_site_before_it_was_emptied": {"height_A": -3.25, "neighbours_A": {"Al": [2.54, 2.55, 2.55, 2.56, 2.58, 2.6, 2.79, 2.84], "Rh": [2.83, 2.96, 2.97, 2.98, 2.98, 3.0]}, "next_atom_beyond_those_A": 4.11, "Voronoi_volume_A3": 13.6}, "nearest_atom_to_that_site_now_A": 2.5, "host_atoms_well_off_their_sites": 1, "over_the_lowest_form_eV": {"r²SCAN": 2.11}}], "main_hops": [{"hop": 1, "between_forms": ["A", "I"], "atoms_that_move_A": [["Rh", 2.51]], "Rh_at_the_top": {"height_A": -1.1, "neighbours_A": {"Al": [2.46, 2.66], "Rh": [2.57, 2.63], "O": [2.71]}, "next_atom_beyond_those_A": 3.15, "Voronoi_volume_A3": 21.1, "Bader_charge_e": -0.52, "moment_muB": 0.6}, "top_over_its_two_ends_eV": {"r²SCAN": [1.4, 0.73]}, "top_over_the_lowest_form_eV": {"r²SCAN": 1.4}}, {"hop": 2, "between_forms": ["A", "L"], "atoms_that_move_A": [["Rh", 2.57]], "Rh_at_the_top": {"height_A": -1.13, "neighbours_A": {"O": [2.31], "Al": [2.51, 2.51, 2.7], "Rh": [2.56, 2.68]}, "next_atom_beyond_those_A": 3.0, "Voronoi_volume_A3": 17.9, "Bader_charge_e": -0.68}, "top_over_its_two_ends_eV": {"r²SCAN": [1.62, 0.47]}, "top_over_the_lowest_form_eV": {"r²SCAN": 1.62}}, {"hop": 3, "between_forms": ["N", "O"], "atoms_that_move_A": [["Al", 1.51]], "Al_at_the_top": {"height_A": -0.33, "neighbours_A": {"O": [1.8, 2.19], "Rh": [2.42, 2.43]}, "next_atom_beyond_those_A": 3.02, "Voronoi_volume_A3": 14.0, "Bader_charge_e": 2.11}, "top_over_its_two_ends_eV": {"r²SCAN": [0.44, 0.25]}, "top_over_the_lowest_form_eV": {"r²SCAN": 2.36}}, {"hop": 4, "between_forms": ["A", "H"], "atoms_that_move_A": [["Rh", 3.04], ["Rh", 2.7]], "Rh_at_the_top": {"height_A": -1.26, "neighbours_A": {"Al": [2.23, 2.42, 2.49], "Rh": [2.72]}, "next_atom_beyond_those_A": 3.04, "Voronoi_volume_A3": 19.2, "Bader_charge_e": -1.34}, "top_over_its_two_ends_eV": {"r²SCAN": [2.55, 2.02]}, "top_over_the_lowest_form_eV": {"r²SCAN": 2.55}}, {"hop": 5, "between_forms": ["O", "K"], "atoms_that_move_A": [["Rh", 2.64]], "Rh_at_the_top": {"height_A": -1.92, "neighbours_A": {"Al": [2.38, 2.4, 2.41, 2.45]}, "next_atom_beyond_those_A": 2.99, "Voronoi_volume_A3": 18.3, "Bader_charge_e": -1.65}, "top_over_its_two_ends_eV": {"r²SCAN": [0.45, 1.64]}, "top_over_the_lowest_form_eV": {"r²SCAN": 2.56}}, {"hop": 6, "between_forms": ["J", "H"], "atoms_that_move_A": [["Rh", 3.1]], "Rh_at_the_top": {"height_A": -1.07, "neighbours_A": {"O": [2.14, 2.42], "Al": [2.31, 2.34, 2.51]}, "next_atom_beyond_those_A": 3.13, "Voronoi_volume_A3": 17.7, "Bader_charge_e": -0.79, "moment_muB": 0.43}, "top_over_its_two_ends_eV": {"r²SCAN": [2.01, 2.21]}, "top_over_the_lowest_form_eV": {"r²SCAN": 2.75}}, {"hop": 7, "between_forms": ["I", "M"], "atoms_that_move_A": [["Rh", 2.68]], "Rh_at_the_top": {"height_A": -2.03, "neighbours_A": {"Al": [2.32, 2.36, 2.39, 2.44]}, "next_atom_beyond_those_A": 3.12, "Voronoi_volume_A3": 18.1, "Bader_charge_e": -1.7}, "top_over_its_two_ends_eV": {"r²SCAN": [2.1, 0.97]}, "top_over_the_lowest_form_eV": {"r²SCAN": 2.78}}, {"hop": 8, "between_forms": ["M", "L"], "atoms_that_move_A": [["Rh", 2.7]], "Rh_at_the_top": {"height_A": -2.0, "neighbours_A": {"Al": [2.37, 2.38, 2.39, 2.43]}, "next_atom_beyond_those_A": 3.09, "Voronoi_volume_A3": 18.1, "Bader_charge_e": -1.61}, "top_over_its_two_ends_eV": {"r²SCAN": [1.02, 1.68]}, "top_over_the_lowest_form_eV": {"r²SCAN": 2.83}}], "lowest_route_along_[001]": {"hops_in_a_repeat": 8, "repeat_A": {"[001]": 14.89, "[1-10]": 0.0}, "highest_hop": 6, "migration_barrier_eV": {"r²SCAN": 2.75, "PBEsol": 2.6, "RPBE": 2.54}}, "lowest_route_along_[1-10]": {"hops_in_a_repeat": 4, "repeat_A": {"[001]": 0.0, "[1-10]": 8.42}, "highest_hop": 8, "migration_barrier_eV": {"r²SCAN": 2.83, "PBEsol": 2.84, "RPBE": 2.59}}}], "result": {"in the perfect crystal": {"migration_barrier_eV": {"r²SCAN": 3.64, "PBEsol": 3.57, "RPBE": 3.2}}, "along [001]": {"migration_barrier_eV": {"r²SCAN": 2.75, "PBEsol": 2.6, "RPBE": 2.54}}, "along [1-10]": {"migration_barrier_eV": {"r²SCAN": 2.83, "PBEsol": 2.84, "RPBE": 2.59}}, "segregation_energy_eV_negative_if_bound": {"r²SCAN": -1.6, "PBEsol": -1.5, "RPBE": -1.55}, "easiest_top_over_the_lowest_state_in_the_perfect_crystal_eV": {"r²SCAN": 1.15, "PBEsol": 1.1, "RPBE": 0.99}, "easiest_direction_less_the_perfect_crystal_eV": {"r²SCAN": -0.89, "PBEsol": -0.97, "RPBE": -0.65}, "agreement": "The methods agree on the sign. In r²SCAN, PBEsol and RPBE the migration barrier is lower along the interface. They span 0.32 eV, or 33% of the largest.", "with_the_segregation_energy_counted": {"about": "That difference plus the segregation energy is the change in the activation energy of the flux that this defect carries, while it's dilute and in equilibrium with the perfect crystal. A strongly bound one soon fills its sites, and then gains less. Another defect may carry more.", "easiest_direction_less_the_perfect_crystal_eV": {"r²SCAN": -2.49, "PBEsol": -2.47, "RPBE": -2.2}, "agreement": "The methods agree on the sign. In r²SCAN, PBEsol and RPBE that flux has a lower activation energy along the interface. They span 0.29 eV, or 12% of the largest."}, "log10_rates": {"about": "The common logarithm of (kT/h) exp(−E/kT), per second, with that migration barrier as E. The prefactor is assumed, and entropies and correlation are left out, so it may be off by a few powers of ten. It's for a defect that is already there.", "at_100_C": {"easiest direction": {"r²SCAN": -24.3, "PBEsol": -22.2, "RPBE": -21.4, "spread": 2.9}, "perfect crystal": {"r²SCAN": -36.3, "PBEsol": -35.3, "RPBE": -30.3, "spread": 6.0}}, "at_400_C": {"easiest direction": {"r²SCAN": -7.4, "PBEsol": -6.3, "RPBE": -5.9, "spread": 1.5}, "perfect crystal": {"r²SCAN": -14.1, "PBEsol": -13.6, "RPBE": -10.8, "spread": 3.3}}}}, "structures": {"of": "the Rh vacancy, at the interface, relaxed in r²SCAN", "cell_A": [[0.0, 8.4245, 0.0], [-14.8926, 0.0, 0.0], [0.5693, 0.2004, 23.4122]], "interface_at_z_A": 11.71, "symbols": "Al Al Al Al Al Al Al Al Al Al Si Si Si Si Si Si O O O O O O O O O O O O Rh Rh Rh Rh Rh Rh Rh Rh Rh Rh Al Al Al Al Al Al Al Al Al Al Al Al Al Al Al Al Al Al Al Al Al Al Al Al Al Al Al Al Al Al Al Al Al Al Al Al Al Al Al Al Al Al Al Al Al Al Al Al Al Al O O O O O O O O O O O O Si Si Si Si Si Si O O O O O O O O O O O O Si Si Si Si Si Si O O O O O O O O O O O O Si Si Si Si Si Si O O O O O O O O O O O O Si Si Si Si Si Si O O O O O O O O O O O O Al Rh Rh Rh Rh Rh Rh Rh Rh Rh Rh Rh Rh Rh Rh Rh Rh Rh Rh Rh Rh Rh Rh Rh Rh Rh Rh Rh Rh Rh Rh Rh Rh Rh Rh Rh Rh Rh Rh Rh Rh Rh Rh Rh Rh Rh Rh Rh Rh Rh Rh", "lowest_form_A": [[4.72, -5.04, 0.03], [5.04, -0.74, 22.9], [8.15, -4.8, 23.32], [8.23, -0.65, 23.36], [11.28, -4.9, 23.24], [10.59, -0.75, 0.02], [14.21, -4.83, 23.27], [14.55, -0.77, 22.61], [2.4, -5.01, 22.83], [1.74, -0.86, 0.12], [14.71, -5.63, 20.79], [9.77, -5.46, 20.76], [4.69, -5.9, 20.79], [12.27, -1.31, 20.73], [7.25, -1.42, 20.7], [2.27, -1.64, 20.82], [13.47, -5.75, 21.83], [8.57, -5.67, 21.83], [3.28, -5.98, 21.59], [11.27, -1.56, 21.98], [5.92, -1.59, 21.62], [0.87, -1.76, 21.62], [10.96, -4.73, 21.54], [5.82, -5.61, 21.92], [0.83, -4.96, 21.92], [8.46, -0.96, 21.65], [3.32, -1.21, 22.04], [13.46, -0.4, 21.31], [3.17, -7.26, 0.22], [3.1, -3.17, 0.22], [6.03, -7.34, 0.19], [6.08, -2.98, 0.19], [9.06, -7.19, 0.19], [9.14, -3.03, 0.22], [12.22, -7.29, 0.12], [12.11, -3.0, 0.2], [0.2, -7.35, 0.22], [0.26, -3.02, 0.2], [4.66, -2.94, 2.17], [4.67, -7.17, 2.18], [7.64, -2.94, 2.13], [7.62, -7.16, 2.14], [10.64, -2.95, 2.16], [10.64, -7.15, 2.09], [13.6, -2.95, 2.12], [13.61, -7.18, 2.15], [1.7, -2.97, 2.2], [1.69, -7.16, 2.18], [4.69, -0.84, 4.26], [4.67, -5.05, 4.23], [7.65, -0.83, 4.22], [7.67, -5.04, 4.23], [10.65, -0.83, 4.22], [10.64, -5.06, 4.2], [13.6, -0.85, 4.23], [13.62, -5.06, 4.19], [1.7, -0.85, 4.22], [1.7, -5.06, 4.23], [4.69, -7.15, 6.4], [4.68, -2.94, 6.39], [7.67, -7.15, 6.39], [7.67, -2.93, 6.4], [10.65, -7.15, 6.4], [10.64, -2.94, 6.38], [13.61, -7.16, 6.38], [13.61, -2.95, 6.38], [1.7, -7.16, 6.4], [1.7, -2.94, 6.39], [4.69, -5.04, 8.48], [4.67, -0.82, 8.44], [7.65, -5.04, 8.43], [7.68, -0.81, 8.52], [10.66, -5.05, 8.47], [10.58, -0.84, 8.44], [13.62, -5.09, 8.41], [13.68, -0.82, 8.45], [1.69, -5.04, 8.44], [1.69, -0.84, 8.5], [4.73, -2.96, 10.76], [4.67, -7.1, 10.68], [7.64, -2.84, 10.65], [7.72, -7.15, 10.92], [10.68, -2.89, 10.86], [10.75, -7.19, 10.66], [13.6, -2.99, 10.79], [13.06, -1.0, 12.54], [1.67, -2.96, 10.73], [1.68, -7.19, 10.68], [12.36, -5.06, 13.41], [7.81, -3.76, 12.18], [2.25, -3.92, 12.15], [9.41, -0.81, 12.8], [5.06, -8.1, 12.12], [14.62, -0.34, 12.83], [10.85, -7.02, 12.52], [7.32, -6.96, 12.64], [1.42, -6.85, 12.37], [10.31, -3.32, 12.68], [4.52, -2.75, 12.49], [13.5, -2.78, 12.7], [10.39, -8.24, 13.51], [6.13, -7.82, 13.32], [0.86, -7.83, 13.51], [8.83, -3.59, 13.4], [3.4, -3.59, 13.28], [13.25, -3.84, 13.91], [14.64, -4.43, 14.49], [9.44, -5.08, 13.98], [4.12, -4.9, 13.91], [11.88, -0.63, 13.99], [6.73, -0.77, 13.93], [2.07, -0.31, 14.13], [9.97, -7.48, 14.88], [5.34, -7.11, 14.54], [15.07, -7.05, 14.75], [8.11, -2.9, 14.66], [2.65, -2.85, 14.5], [12.51, -2.97, 15.06], [14.67, -5.7, 15.51], [9.52, -6.0, 15.38], [4.58, -5.82, 15.14], [12.08, -1.48, 15.46], [7.17, -1.65, 15.18], [2.22, -1.49, 15.23], [13.21, -5.88, 16.16], [8.07, -6.01, 16.01], [3.26, -6.21, 15.99], [10.65, -1.49, 16.14], [5.82, -2.09, 15.97], [0.8, -1.66, 15.98], [10.63, -5.35, 16.34], [5.61, -5.12, 16.18], [0.84, -5.36, 16.66], [8.09, -0.88, 16.26], [3.34, -1.15, 16.34], [13.23, -0.8, 16.35], [12.02, -5.5, 17.18], [6.96, -5.41, 17.03], [2.34, -5.64, 17.18], [9.43, -1.08, 17.13], [4.77, -1.44, 17.03], [14.62, -1.22, 17.1], [12.35, -4.12, 17.96], [7.48, -4.02, 17.65], [2.89, -4.26, 17.79], [9.74, -8.11, 17.87], [5.27, -0.02, 17.59], [15.13, 0.05, 17.95], [11.9, -6.69, 18.26], [6.77, -6.45, 18.24], [2.29, -6.74, 18.36], [9.32, -2.28, 18.2], [4.62, -2.42, 18.32], [14.38, -2.46, 18.09], [10.84, -7.67, 18.98], [6.02, -7.75, 18.83], [1.26, -7.76, 19.05], [8.42, -3.46, 18.84], [3.75, -3.6, 18.98], [13.47, -3.49, 18.94], [14.43, -4.66, 19.54], [9.35, -4.64, 19.42], [4.68, -4.69, 19.7], [11.59, -0.58, 19.46], [7.06, -0.36, 19.49], [2.16, -0.49, 19.7], [10.17, -6.95, 20.24], [4.99, -7.28, 19.99], [15.32, -7.0, 20.21], [7.53, -2.87, 20.04], [2.75, -3.0, 20.12], [12.79, -2.74, 20.18], [10.83, -5.18, 12.63], [3.19, -5.08, 2.19], [3.21, -0.86, 2.19], [6.18, -5.05, 2.16], [6.17, -0.84, 2.19], [9.14, -5.05, 2.16], [9.14, -0.82, 2.17], [12.13, -5.08, 2.12], [12.11, -0.82, 2.17], [0.2, -5.06, 2.13], [0.19, -0.88, 2.19], [3.19, -2.94, 4.29], [3.19, -7.16, 4.29], [6.18, -2.94, 4.28], [6.17, -7.14, 4.28], [9.15, -2.93, 4.27], [9.15, -7.15, 4.26], [12.12, -2.96, 4.25], [12.12, -7.15, 4.27], [0.2, -2.95, 4.28], [0.21, -7.17, 4.27], [3.19, -0.83, 6.35], [3.2, -5.04, 6.35], [6.18, -0.82, 6.35], [6.17, -5.03, 6.34], [9.14, -0.82, 6.34], [9.15, -5.04, 6.35], [12.12, -0.85, 6.33], [12.12, -5.05, 6.31], [0.22, -0.85, 6.33], [0.21, -5.05, 6.32], [3.21, -7.14, 8.44], [3.19, -2.94, 8.46], [6.18, -7.15, 8.45], [6.18, -2.91, 8.44], [9.15, -7.15, 8.46], [9.15, -2.92, 8.48], [12.13, -7.19, 8.43], [12.13, -2.95, 8.4], [0.24, -7.17, 8.45], [0.21, -2.94, 8.44], [3.16, -5.13, 10.4], [3.19, -0.86, 10.4], [6.2, -5.08, 10.39], [6.13, -0.88, 10.4], [9.16, -5.11, 10.43], [9.2, -0.82, 10.56], [12.14, -4.99, 10.4], [12.15, -0.89, 10.34], [15.06, -5.02, 10.36], [15.08, -0.96, 10.52]], "top_of_the_easiest_route_A": [[4.72, -5.04, 0.03], [5.04, -0.74, 22.9], [8.15, -4.8, 23.32], [8.23, -0.65, 23.36], [11.28, -4.9, 23.24], [10.59, -0.75, 0.02], [14.21, -4.83, 23.27], [14.55, -0.77, 22.61], [2.4, -5.01, 22.83], [1.74, -0.86, 0.12], [14.71, -5.63, 20.79], [9.77, -5.46, 20.76], [4.69, -5.9, 20.79], [12.27, -1.31, 20.73], [7.25, -1.42, 20.7], [2.27, -1.64, 20.82], [13.47, -5.75, 21.83], [8.57, -5.67, 21.83], [3.28, -5.98, 21.59], [11.27, -1.56, 21.98], [5.92, -1.59, 21.62], [0.87, -1.76, 21.62], [10.96, -4.73, 21.54], [5.82, -5.61, 21.92], [0.83, -4.96, 21.92], [8.46, -0.96, 21.65], [3.32, -1.21, 22.04], [13.46, -0.4, 21.31], [3.17, -7.26, 0.22], [3.1, -3.17, 0.22], [6.03, -7.34, 0.19], [6.08, -2.98, 0.19], [9.06, -7.19, 0.19], [9.14, -3.03, 0.22], [12.22, -7.29, 0.12], [12.11, -3.0, 0.2], [0.2, -7.35, 0.22], [0.26, -3.02, 0.2], [4.66, -2.95, 2.17], [4.67, -7.18, 2.18], [7.64, -2.95, 2.13], [7.61, -7.17, 2.14], [10.63, -2.96, 2.15], [10.64, -7.16, 2.08], [13.6, -2.96, 2.12], [13.61, -7.19, 2.14], [1.7, -2.98, 2.2], [1.69, -7.17, 2.17], [4.69, -0.85, 4.26], [4.67, -5.06, 4.23], [7.64, -0.84, 4.22], [7.66, -5.06, 4.23], [10.63, -0.84, 4.21], [10.63, -5.07, 4.19], [13.6, -0.86, 4.22], [13.62, -5.07, 4.18], [1.7, -0.86, 4.21], [1.7, -5.07, 4.22], [4.68, -7.17, 6.41], [4.68, -2.95, 6.42], [7.66, -7.17, 6.4], [7.64, -2.95, 6.42], [10.62, -7.18, 6.36], [10.63, -2.96, 6.36], [13.61, -7.18, 6.34], [13.6, -2.96, 6.36], [1.7, -7.17, 6.39], [1.71, -2.95, 6.41], [4.68, -5.09, 8.49], [4.67, -0.82, 8.35], [7.66, -5.06, 8.4], [7.64, -0.84, 8.6], [10.64, -5.07, 8.41], [10.59, -0.86, 8.42], [13.6, -5.09, 8.36], [13.65, -0.85, 8.4], [1.67, -5.05, 8.4], [1.73, -0.86, 8.58], [4.74, -3.41, 10.71], [4.64, -6.99, 10.71], [7.68, -2.87, 10.62], [7.79, -7.21, 10.85], [10.66, -2.94, 10.86], [10.83, -7.2, 10.69], [13.54, -3.04, 10.84], [13.14, -0.94, 12.56], [1.62, -2.99, 10.69], [1.48, -7.17, 10.68], [12.31, -5.05, 13.58], [7.74, -3.68, 12.2], [2.26, -3.83, 12.15], [9.42, -0.82, 12.79], [4.89, -8.01, 12.16], [14.71, -0.48, 13.08], [10.79, -7.0, 12.54], [7.29, -7.08, 12.54], [1.57, -7.05, 12.4], [10.28, -3.34, 12.66], [4.56, -2.75, 12.37], [13.42, -2.77, 12.7], [10.38, -8.24, 13.52], [6.08, -7.84, 13.29], [0.95, -7.88, 13.62], [8.8, -3.58, 13.4], [3.43, -3.54, 13.25], [13.23, -3.81, 13.95], [14.64, -4.37, 14.5], [9.4, -5.08, 13.96], [4.17, -4.84, 13.88], [11.89, -0.59, 13.98], [6.64, -0.8, 13.9], [2.17, -0.26, 14.33], [9.94, -7.48, 14.88], [5.39, -7.05, 14.52], [15.14, -6.96, 14.75], [8.1, -2.88, 14.66], [2.74, -2.79, 14.5], [12.53, -2.91, 15.11], [14.71, -5.64, 15.52], [9.52, -5.99, 15.37], [4.61, -5.78, 15.12], [12.1, -1.42, 15.47], [7.15, -1.65, 15.18], [2.26, -1.51, 15.33], [13.26, -5.86, 16.2], [8.08, -6.0, 16.03], [3.28, -6.16, 15.96], [10.66, -1.42, 16.14], [5.82, -2.09, 15.99], [0.8, -1.73, 16.01], [10.65, -5.35, 16.31], [5.63, -5.08, 16.18], [0.88, -5.28, 16.66], [8.09, -0.85, 16.23], [3.33, -1.24, 16.49], [13.26, -0.74, 16.35], [12.03, -5.5, 17.17], [6.96, -5.39, 17.03], [2.37, -5.61, 17.17], [9.42, -1.06, 17.12], [4.8, -1.46, 17.09], [14.63, -1.22, 17.11], [12.34, -4.13, 17.97], [7.48, -4.01, 17.65], [2.96, -4.23, 17.78], [9.72, -8.1, 17.88], [5.29, -0.01, 17.59], [15.18, 0.06, 17.93], [11.89, -6.7, 18.24], [6.76, -6.43, 18.25], [2.31, -6.72, 18.34], [9.31, -2.27, 18.17], [4.72, -2.42, 18.39], [14.34, -2.44, 18.11], [10.84, -7.67, 18.98], [6.04, -7.74, 18.84], [1.28, -7.74, 19.04], [8.43, -3.45, 18.84], [3.78, -3.58, 19.0], [13.46, -3.49, 18.95], [14.42, -4.65, 19.54], [9.35, -4.63, 19.42], [4.7, -4.69, 19.71], [11.59, -0.58, 19.46], [7.07, -0.35, 19.5], [2.18, -0.48, 19.71], [10.18, -6.94, 20.24], [4.99, -7.28, 20.0], [15.33, -6.99, 20.2], [7.54, -2.87, 20.04], [2.75, -3.0, 20.11], [12.78, -2.75, 20.2], [10.88, -5.17, 12.64], [3.19, -5.08, 2.19], [3.21, -0.86, 2.19], [6.17, -5.05, 2.16], [6.16, -0.85, 2.19], [9.13, -5.06, 2.16], [9.14, -0.83, 2.16], [12.13, -5.09, 2.11], [12.11, -0.83, 2.16], [0.21, -5.06, 2.13], [0.19, -0.89, 2.19], [3.19, -2.95, 4.3], [3.19, -7.17, 4.3], [6.17, -2.96, 4.29], [6.16, -7.15, 4.29], [9.13, -2.94, 4.27], [9.14, -7.16, 4.26], [12.12, -2.97, 4.24], [12.11, -7.16, 4.25], [0.2, -2.96, 4.28], [0.21, -7.18, 4.26], [3.17, -0.84, 6.36], [3.2, -5.05, 6.37], [6.19, -0.85, 6.36], [6.15, -5.05, 6.37], [9.13, -0.85, 6.34], [9.14, -5.06, 6.34], [12.11, -0.86, 6.3], [12.11, -5.07, 6.29], [0.22, -0.85, 6.33], [0.21, -5.07, 6.31], [3.18, -7.2, 8.52], [3.21, -2.89, 8.56], [6.18, -7.24, 8.52], [6.16, -2.89, 8.56], [9.14, -7.2, 8.46], [9.14, -2.94, 8.47], [12.12, -7.21, 8.38], [12.11, -2.96, 8.38], [0.23, -7.2, 8.42], [0.22, -2.94, 8.41], [3.05, -5.17, 10.39], [4.7, -1.07, 10.64], [6.3, -5.18, 10.37], [9.19, -5.13, 10.38], [9.23, -0.86, 10.54], [12.1, -5.01, 10.36], [12.16, -0.96, 10.34], [14.99, -5.02, 10.32], [15.04, -1.0, 10.46], [13.54, -7.18, 10.7]]}, "notes_on_the_results": {"doubts": ["For the Rh vacancy, at the interface: the host can rebuild around it into a structure that is 0.33 eV lower in r²SCAN, at the relaxations' settings. That was set aside, so its forms here are only metastable, and a route through rebuilt ones might have a lower top."]}, "run_times": ["search for forms and paths on the learned potential PET-MAD (223 atoms): 15,872 s on 16 vCPUs (AMD EPYC).", "r²SCAN relaxations of forms, paths and saddles in the DFT code, 35 runs (223 atoms): 73 to 3,445 s each on 16 vCPUs (AMD EPYC, AMD EPYC 9755, Intel Xeon, Intel Xeon 6975P-C, Intel Xeon Platinum 8488C).", "search for forms and paths on the learned potential PET-MAD, 8 runs (127 to 223 atoms): 3 to 1,394 s each on 8 vCPUs (AMD EPYC, Intel Xeon).", "r²SCAN single point, with a search for lower electronic states, in the DFT code, 27 runs (127 to 432 atoms): 35 to 129 s each on one H100.", "PBEsol stresses of the perfect crystal, for its lattice, in the DFT code (2 atoms): 10 s on 16 vCPUs (AMD EPYC).", "PBEsol single point, with a search for lower electronic states, in the DFT code, 4 runs (223 atoms): 28 to 32 s each on one H100.", "RPBE stresses of the perfect crystal, for its lattice, in the DFT code (2 atoms): 8 s on 16 vCPUs (AMD EPYC).", "RPBE single point, with a search for lower electronic states, in the DFT code, 5 runs (223 to 224 atoms): 30 to 46 s each on one H100.", "PBEsol single point, with a search for lower electronic states, in the DFT code, 4 runs (127 to 224 atoms): 92 to 582 s each on 16 vCPUs (AMD EPYC, Intel Xeon).", "RPBE single point, with a search for lower electronic states, in the DFT code, in which at least one calculation stopped for want of memory (224 atoms): 576 s on 16 vCPUs (AMD EPYC).", "r²SCAN relaxations of forms, paths and saddles in the DFT code, 6 runs (127 atoms): 244 to 1,853 s each on 8 vCPUs (AMD EPYC, AMD EPYC 9755).", "r²SCAN single point, with a search for lower electronic states, in the DFT code, 9 runs (127 to 128 atoms): 207 to 1,086 s each on 16 vCPUs (AMD EPYC, AMD EPYC 9755, AMD EPYC 9R45, Intel Xeon 6975P-C, Intel Xeon Platinum 8259CL).", "RPBE single point, with a search for lower electronic states, in the DFT code, 3 runs (127 to 128 atoms): 104 to 189 s each on 16 vCPUs (AMD EPYC, Intel Xeon).", "r²SCAN single point, with a search for lower electronic states, in the DFT code (128 atoms): 35 s on one H200.", "r²SCAN relaxation (127 atoms): 121 s on 8 vCPUs (AMD EPYC).", "r²SCAN relaxation (431 atoms): 15 s on one H100."]}